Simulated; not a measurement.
{"material": "I4₁/amd TiO₂(112) on Fm-3m SrTe(100)", "family": "junctions of semiconductors and insulators", "design": {"substrate": "SrTe", "film": "TiO2 I4_1/amd", "fit": 1}, "method": "One abrupt interface between two stoichiometric slabs in vacuum, at 0 K, with the film strained to the substrate. Indices are on the axes of each space group's standard setting. Each crystal was relaxed beforehand in r²SCAN+rVV10 in VASP. The learned potential PET-MAD ranked its faces and endings, and with D3 chose the arrangement, and but for magnetic metals and some other magnets set the film's thinning and inner displacements and each slab's far face, which DFT holds as they are. r²SCAN+rVV10 in our DFT code (PAW, 480 eV, dipole correction) relaxed up to 6 Å on each side of the interface, and the same atoms of each slab alone, for up to three pairs of endings. The values are those of the pair with the highest work of separation less the cost of its two cuts, which is the potential's less what the bare slabs gain in DFT. Band edges are those of the unstrained bulk crystals in HSE06, plus any spin–orbit shift from r²SCAN in VASP, lined up by the atoms' potentials in each slab's middle, and followed to the interface along any field there.", "check_against_measurements": {"summary": "The valence offsets were compared with published measurements on 103 pairs, whatever face was measured, and the conduction offsets on 40, many of them derived from measured gaps. They were 0.91 and 0.93 eV off (root mean square). Half of the valence offsets were within 0.38 eV, but 19 missed by over 1 eV, and the worst by 3.9 eV. Sorted afterwards, those with a face that is said to be made neutral by a partly filled plane, or with a warning of a field, did no better than predicting no change, and those with a gap of over 6 eV were about 1.2 eV off. The work and the dipole are unchecked. About a fifth of the library was added after this comparison: most of its magnets, ordered alloys and semimetals, every crystal of over 24 atoms, and those with Pr, Nd or a noble gas.", "properties": {"valence offset": {"bar": "missed, with a mean error in a change of 0.92 eV, against a bar of 0.35 and 1.76 for predicting no change", "least_change_taken_as_resolved": "0.95 eV"}, "conduction offset": {"bar": "missed, with a mean error in a change of 0.70 eV, against a bar of 0.35 and 1.42 for predicting no change", "least_change_taken_as_resolved": "0.95 eV"}}}, "known_limit": "Our DFT code often warns that a k-mesh, which is shifted off Γ, lacks the crystal's symmetry. For 107 bulk crystals with that warning, the HSE06 gaps were within 0.1 eV of VASP's. Its effect on the slabs is untested.", "warnings": ["Nothing tests how far the two crystals would react in time, or whether this interface could be grown. Other faces, endings or oxygen contents can give very different values."], "substrate": {"formula": "SrTe", "space_group": "Fm-3m", "lattice_lengths_A": [6.679, 6.679, 6.679], "face": "(100)", "cells_in_the_ending": 1, "outer_planes_before_relaxing": "SrTe, SrTe at 3.3 Å", "on_the_relaxed_bare_face": "each element's outermost atom lies at a depth of 0.0 Å for Te and 0.1 Å for Sr", "hse06_gap_eV": 2.2, "r2scan_rvv10_gap_without_spin_orbit_coupling_eV": 2.1, "spin_orbit_coupling_included": true, "bare_ionisation_energy_eV": 4.62, "bare_electron_affinity_eV": 2.42}, "film": {"formula": "TiO2", "space_group": "I4_1/amd", "lattice_lengths_A": [3.785, 3.785, 9.516], "face": "(112)", "cells_in_the_ending": 1, "outer_planes_before_relaxing": "O₂, Ti₂ at 1.0 Å, O₂ at 1.9 Å, O₂ at 2.3 Å", "on_the_relaxed_bare_face": "each element's outermost atom lies at a depth of 0.0 Å for O and 1.0 Å for Ti", "note": "The lattice lengths are the unstrained crystal's, and the bare levels the strained film's.", "hse06_gap_eV": 3.59, "r2scan_rvv10_gap_without_spin_orbit_coupling_eV": 2.48, "spin_orbit_coupling_included": false, "bare_ionisation_energy_eV": 8.7, "bare_electron_affinity_eV": 5.11}, "fit": "4 cells of TiO₂(112) on 5 of SrTe(100), with [11-1] along [01-3], in 111.5 Å² and 252 atoms; the film is strained by −1.4% and −3.3% in the plane and +2.6% along its normal", "values": {"valence_offset_eV": -3.06, "conduction_offset_eV": -1.67, "work_of_separation_J_per_m2": 0.46, "shortest_distance_across_A": 2.39, "interface_dipole_eV": 1.02, "alignment": "staggered (type II), with the lower conduction edge in TiO₂ and the higher valence edge in SrTe"}, "standard_errors": {}, "definitions": {"valence_offset_eV": "The film's valence edge less the substrate's.", "conduction_offset_eV": "The film's conduction edge less the substrate's.", "work_of_separation_J_per_m2": "The energy to part the interface into two relaxed slabs, with the film still strained.", "shortest_distance_across_A": "The shortest distance between an atom of the substrate and one of the film.", "interface_dipole_eV": "How far joining raises the film's levels against the substrate's, from where a common vacuum level puts them."}, "search": ["the learned potential PET-MAD, with D3's dispersion, relaxed 32 placings, and has a work of separation of 0.56 J/m² for this one", "SrTe ends, before relaxing and in one cell of its face, in SrTe, SrTe at 3.3 Å", "TiO₂ ends, before relaxing and in one cell of its face, in O₂, Ti₂ at 1.0 Å, O₂ at 1.9 Å, O₂ at 2.3 Å"], "other_endings": [], "bonding": "shortest distance across 2.39 Å (O–Sr, the film's atom first); contacts within 1.17 times their covalent radii and 0.7 Å of both atoms' shortest: O–Sr 6.3 per nm² at 2.39–2.70 Å, Ti–Te 3.6 per nm² at 2.84–3.42 Å", "structure": {"cell_A": [[4.723, 9.446, 0.0], [-9.446, 4.723, 0.0], [0.0, 0.0, 51.2]], "symbols": "Sr Te Sr Te Sr Te Sr Te Sr Te Sr Te Sr Te Sr Te Sr Te Sr Te Sr Te Sr Te Sr Te Sr Te Sr Te Sr Te Sr Te Sr Te Sr Te Sr Te Sr Te Sr Te Sr Te Sr Te Sr Te Sr Te Sr Te Sr Te Sr Te Sr Te O O Ti Ti O O O O Ti Ti O O O O Ti Ti O O O O Ti Ti O O O O Ti Ti O O O O Ti Ti O O O O Ti Ti O O O O Ti Ti O O O O Ti Ti O O O O Ti Ti O O O O Ti Ti O O O O Ti Ti O O O O Ti Ti O O O O Ti Ti O O O O Ti Ti O O O O Ti Ti O O O O Ti Ti O O O O Ti Ti O O O O Ti Ti O O O O Ti Ti O O O O Ti Ti O O O O Ti Ti O O O O Ti Ti O O O O Ti Ti O O O O Ti Ti O O O O Ti Ti O O O O Ti Ti O O O O Ti Ti O O O O Ti Ti O O O O Ti Ti O O O O Ti Ti O O O O Ti Ti O O", "substrate_atoms": 60, "positions_from_the_learned_potential_A": [[-2.36, 7.09, 6.87], [-4.72, 4.73, 6.74], [-4.72, 4.73, 10.09], [-2.36, 7.09, 10.13], [-2.36, 7.08, 13.44], [-4.72, 4.72, 13.44], [-4.72, 4.72, 16.78], [-2.36, 7.08, 16.78], [-2.39, 7.09, 20.14], [-4.73, 4.75, 20.06], [-4.8, 4.82, 23.46], [-2.52, 7.14, 23.4], [-2.36, 11.81, 6.87], [-4.72, 9.45, 6.74], [-4.72, 9.45, 10.09], [-2.36, 11.81, 10.13], [-2.36, 11.81, 13.44], [-4.72, 9.45, 13.44], [-4.72, 9.45, 16.78], [-2.36, 11.81, 16.78], [-2.32, 11.79, 20.11], [-4.74, 9.46, 20.07], [-4.71, 9.52, 23.5], [-2.16, 11.8, 23.3], [-7.08, 7.09, 6.87], [-9.44, 4.73, 6.74], [-9.44, 4.73, 10.09], [-7.08, 7.09, 10.13], [-7.08, 7.08, 13.44], [-9.45, 4.72, 13.44], [0.0, 0.0, 16.78], [-7.08, 7.08, 16.78], [-7.12, 7.11, 20.18], [-4.71, 14.13, 20.06], [-4.6, 14.06, 23.44], [-7.28, 7.16, 23.44], [2.37, 7.09, 6.87], [0.0, 4.73, 6.74], [0.01, 4.73, 10.09], [2.36, 7.09, 10.13], [2.36, 7.08, 13.44], [0.0, 4.72, 13.44], [0.0, 4.72, 16.78], [2.36, 7.08, 16.78], [2.37, 7.05, 20.22], [-0.02, 4.75, 20.11], [-0.2, 4.72, 23.67], [2.41, 7.0, 23.61], [-2.36, 2.36, 6.87], [0.0, 9.45, 6.74], [0.01, 9.45, 10.09], [-2.36, 2.37, 10.13], [-2.36, 2.36, 13.44], [0.0, 9.45, 13.44], [0.0, 9.45, 16.78], [-2.36, 2.36, 16.78], [-2.34, 2.35, 20.11], [0.02, 9.4, 20.03], [0.06, 9.36, 23.37], [-2.31, 2.21, 23.27], [-0.88, 1.03, 44.45], [3.7, 7.59, 44.46], [2.2, 7.06, 43.45], [4.32, 8.95, 43.45], [0.53, 1.09, 42.4], [2.91, 8.75, 42.4], [0.87, 10.46, 42.19], [0.76, 7.57, 42.19], [-3.18, 2.48, 41.11], [1.53, 8.98, 41.11], [2.28, 10.52, 40.1], [-0.04, 8.72, 40.1], [2.58, 8.08, 39.74], [0.19, 0.42, 39.74], [3.26, 9.61, 38.74], [-6.08, 11.33, 38.74], [4.03, 8.16, 37.72], [1.74, 6.35, 37.72], [-0.33, 8.1, 37.36], [1.96, 9.91, 37.35], [0.33, 9.66, 36.35], [-1.92, 1.93, 36.34], [1.1, 8.2, 35.33], [1.17, 11.12, 35.33], [-0.9, 1.07, 34.96], [3.76, 7.59, 34.96], [2.12, 7.34, 33.95], [-4.85, 13.78, 33.95], [2.9, 5.89, 32.94], [2.96, 8.81, 32.94], [0.89, 10.56, 32.57], [0.83, 7.64, 32.57], [-3.17, 2.66, 31.56], [1.67, 9.1, 31.56], [-2.36, 1.19, 30.52], [-0.04, 8.9, 30.6], [2.58, 8.21, 30.12], [-9.18, 5.25, 30.12], [3.4, 9.76, 29.16], [3.39, 6.79, 29.19], [4.02, 8.23, 28.06], [1.91, 6.37, 27.94], [-0.14, 8.23, 28.04], [2.07, 10.01, 27.8], [0.5, 9.98, 26.96], [-1.99, 2.3, 26.82], [0.61, 8.63, 25.71], [-3.71, 2.04, 26.1], [1.48, 5.75, 44.45], [1.34, 2.87, 44.46], [-0.16, 2.33, 43.45], [1.96, 4.23, 43.45], [2.89, 5.81, 42.4], [0.55, 4.03, 42.4], [-1.49, 5.74, 42.19], [-1.6, 2.84, 42.19], [-0.82, 7.21, 41.11], [-0.83, 4.26, 41.11], [-0.09, 5.79, 40.1], [-2.4, 4.0, 40.1], [0.22, 3.36, 39.74], [2.56, 5.14, 39.74], [0.9, 4.89, 38.74], [-8.44, 6.6, 38.74], [1.67, 3.43, 37.72], [-0.62, 1.63, 37.72], [-2.69, 3.38, 37.36], [-0.4, 5.18, 37.35], [-2.03, 4.93, 36.35], [0.44, 6.65, 36.34], [-1.26, 3.48, 35.33], [-1.19, 6.4, 35.33], [1.46, 5.79, 34.96], [1.39, 2.87, 34.96], [-0.24, 2.62, 33.95], [-7.21, 9.06, 33.95], [0.53, 1.16, 32.94], [0.6, 4.08, 32.94], [-1.47, 5.83, 32.57], [-1.53, 2.91, 32.57], [-0.81, 7.39, 31.56], [-0.7, 4.38, 31.56], [0.06, 5.89, 30.61], [-2.38, 4.15, 30.57], [0.28, 3.47, 30.1], [2.62, 5.26, 30.13], [1.06, 4.98, 29.14], [-8.4, 6.79, 29.11], [1.67, 3.52, 27.95], [-0.52, 1.68, 28.03], [-2.48, 3.53, 28.0], [-0.42, 5.53, 28.13], [-1.67, 5.15, 26.96], [0.53, 7.09, 26.81], [-1.16, 3.67, 25.91], [-0.7, 6.23, 25.78], [-5.6, 3.39, 44.45], [-1.02, 9.95, 44.46], [-2.52, 9.42, 43.45], [-0.41, 11.31, 43.45], [-4.19, 3.45, 42.4], [-1.81, 11.12, 42.4], [-3.85, 12.82, 42.19], [-3.96, 9.93, 42.19], [-7.9, 4.84, 41.11], [-3.19, 11.35, 41.11], [-2.45, 12.88, 40.1], [-4.76, 11.09, 40.1], [-2.15, 10.45, 39.74], [-4.53, 2.78, 39.74], [-1.47, 11.97, 38.74], [-1.35, 8.96, 38.74], [-0.69, 10.52, 37.72], [-2.99, 8.71, 37.72], [-5.05, 10.47, 37.36], [-2.76, 12.27, 37.35], [-4.39, 12.02, 36.35], [-6.64, 4.29, 36.34], [-3.62, 10.56, 35.33], [-3.55, 13.48, 35.33], [-5.62, 3.43, 34.96], [-0.97, 9.95, 34.96], [-2.6, 9.7, 33.95], [-0.13, 11.42, 33.95], [-1.83, 8.25, 32.94], [-1.76, 11.17, 32.94], [-3.83, 12.92, 32.57], [-3.9, 10.0, 32.57], [-7.89, 5.03, 31.56], [-3.06, 11.46, 31.56], [-2.38, 13.0, 30.53], [-4.76, 11.26, 30.58], [-2.14, 10.54, 30.17], [-4.48, 2.87, 30.15], [-1.38, 12.1, 29.21], [-1.34, 9.09, 29.22], [-0.83, 10.61, 28.11], [-2.85, 8.66, 28.02], [-4.94, 10.52, 28.0], [-2.74, 12.33, 27.84], [-4.2, 12.12, 26.84], [-6.72, 4.49, 26.82], [-3.8, 10.59, 25.79], [-3.62, 13.53, 25.82], [-3.24, 8.11, 44.45], [-3.38, 5.23, 44.46], [-4.88, 4.7, 43.45], [-2.77, 6.59, 43.45], [-1.83, 8.17, 42.4], [-4.17, 6.39, 42.4], [-6.22, 8.1, 42.19], [-6.33, 5.2, 42.19], [-5.54, 9.57, 41.11], [-5.56, 6.62, 41.11], [-4.81, 8.16, 40.1], [-7.13, 6.36, 40.1], [-4.51, 5.72, 39.74], [-2.17, 7.5, 39.74], [-3.83, 7.25, 38.74], [-3.72, 4.24, 38.74], [-3.05, 5.79, 37.72], [-5.35, 3.99, 37.72], [-7.42, 5.74, 37.36], [-5.12, 7.55, 37.35], [-6.76, 7.3, 36.35], [-4.28, 9.01, 36.34], [-5.98, 5.84, 35.33], [-5.91, 8.76, 35.33], [-3.26, 8.15, 34.96], [-3.33, 5.23, 34.96], [-4.96, 4.98, 33.95], [-2.49, 6.69, 33.95], [-4.19, 3.52, 32.94], [-4.12, 6.44, 32.94], [-6.19, 8.2, 32.57], [-6.26, 5.27, 32.57], [-5.53, 9.75, 31.56], [-5.42, 6.74, 31.56], [-4.72, 8.26, 30.53], [-7.07, 6.48, 30.51], [-4.44, 5.81, 30.15], [-2.12, 7.57, 30.15], [-3.73, 7.33, 29.17], [-3.71, 4.39, 29.17], [-3.14, 5.88, 27.98], [-5.28, 3.99, 28.08], [-7.36, 5.82, 27.78], [-5.15, 7.62, 27.92], [-6.41, 7.33, 26.68], [-4.29, 9.26, 26.94], [-5.75, 5.69, 25.86], [-5.61, 8.65, 25.73]], "relaxed_positions_A": [[-2.36, 7.09, 6.87], [-4.72, 4.73, 6.74], [-4.72, 4.73, 10.09], [-2.36, 7.09, 10.13], [-2.36, 7.08, 13.44], [-4.72, 4.72, 13.44], [-4.72, 4.72, 16.78], [-2.36, 7.08, 16.78], [-2.39, 7.07, 20.13], [-4.72, 4.74, 20.12], [-4.78, 4.81, 23.53], [-2.47, 7.09, 23.46], [-2.36, 11.81, 6.87], [-4.72, 9.45, 6.74], [-4.72, 9.45, 10.09], [-2.36, 11.81, 10.13], [-2.36, 11.81, 13.44], [-4.72, 9.45, 13.44], [-4.72, 9.45, 16.78], [-2.36, 11.81, 16.78], [-2.31, 11.8, 20.06], [-4.74, 9.47, 20.15], [-4.62, 9.5, 23.54], [-2.12, 11.79, 23.26], [-7.08, 7.09, 6.87], [-9.44, 4.73, 6.74], [-9.44, 4.73, 10.09], [-7.08, 7.09, 10.13], [-7.08, 7.08, 13.44], [-9.45, 4.72, 13.44], [0.0, 0.0, 16.78], [-7.08, 7.08, 16.78], [-7.11, 7.1, 20.16], [-4.72, 14.11, 20.12], [-4.51, 14.1, 23.48], [-7.26, 7.21, 23.47], [2.37, 7.09, 6.87], [0.0, 4.73, 6.74], [0.01, 4.73, 10.09], [2.36, 7.09, 10.13], [2.36, 7.08, 13.44], [0.0, 4.72, 13.44], [0.0, 4.72, 16.78], [2.36, 7.08, 16.78], [2.38, 7.06, 20.01], [0.02, 4.77, 20.21], [-0.2, 4.68, 23.77], [2.66, 7.06, 24.52], [-2.36, 2.36, 6.87], [0.0, 9.45, 6.74], [0.01, 9.45, 10.09], [-2.36, 2.37, 10.13], [-2.36, 2.36, 13.44], [0.0, 9.45, 13.44], [0.0, 9.45, 16.78], [-2.36, 2.36, 16.78], [-2.32, 2.37, 20.1], [0.05, 9.38, 20.03], [0.03, 9.38, 23.28], [-2.25, 2.11, 23.32], [-0.91, 0.99, 44.42], [3.67, 7.56, 44.42], [2.17, 7.02, 43.42], [4.29, 8.92, 43.42], [0.5, 1.05, 42.37], [2.88, 8.72, 42.37], [0.84, 10.43, 42.16], [0.73, 7.53, 42.16], [-3.21, 2.45, 41.08], [1.5, 8.95, 41.08], [2.25, 10.48, 40.07], [-0.07, 8.69, 40.07], [2.55, 8.05, 39.71], [0.16, 0.39, 39.71], [3.23, 9.58, 38.71], [-6.11, 11.29, 38.7], [4.0, 8.12, 37.69], [1.71, 6.32, 37.69], [-0.36, 8.07, 37.33], [1.93, 9.87, 37.32], [0.3, 9.62, 36.31], [-1.95, 1.89, 36.31], [1.07, 8.17, 35.3], [1.14, 11.09, 35.3], [-0.93, 1.03, 34.93], [3.73, 7.56, 34.93], [2.09, 7.31, 33.92], [-4.88, 13.74, 33.92], [2.87, 5.85, 32.9], [2.93, 8.77, 32.91], [0.87, 10.52, 32.54], [0.8, 7.6, 32.54], [-3.2, 2.63, 31.53], [1.64, 9.07, 31.52], [-2.44, 1.17, 30.46], [-0.05, 8.87, 30.59], [2.59, 8.21, 30.11], [-9.23, 5.26, 30.09], [3.35, 9.78, 29.08], [3.37, 6.78, 29.16], [3.97, 8.24, 28.03], [1.82, 6.39, 28.0], [-0.03, 8.29, 27.98], [2.07, 10.02, 27.62], [0.41, 10.12, 26.87], [-2.03, 2.33, 26.73], [0.31, 8.86, 25.59], [-3.78, 2.21, 26.09], [1.45, 5.72, 44.42], [1.31, 2.83, 44.42], [-0.19, 2.3, 43.42], [1.93, 4.2, 43.42], [2.86, 5.78, 42.37], [0.52, 4.0, 42.37], [-1.52, 5.7, 42.16], [-1.63, 2.81, 42.16], [-0.85, 7.17, 41.08], [-0.86, 4.23, 41.08], [-0.12, 5.76, 40.07], [-2.43, 3.97, 40.07], [0.19, 3.33, 39.71], [2.53, 5.11, 39.71], [0.87, 4.85, 38.71], [-8.47, 6.57, 38.7], [1.64, 3.4, 37.69], [-0.65, 1.6, 37.69], [-2.72, 3.35, 37.33], [-0.43, 5.15, 37.32], [-2.06, 4.9, 36.31], [0.41, 6.61, 36.31], [-1.29, 3.44, 35.3], [-1.22, 6.36, 35.3], [1.43, 5.75, 34.93], [1.37, 2.83, 34.93], [-0.27, 2.58, 33.92], [-7.24, 9.02, 33.92], [0.5, 1.13, 32.9], [0.57, 4.05, 32.91], [-1.5, 5.8, 32.54], [-1.56, 2.88, 32.54], [-0.84, 7.35, 31.53], [-0.72, 4.34, 31.52], [0.06, 5.87, 30.65], [-2.4, 4.1, 30.55], [0.3, 3.44, 30.12], [2.6, 5.25, 30.13], [1.04, 4.98, 29.09], [-8.43, 6.79, 29.09], [1.65, 3.54, 27.95], [-0.55, 1.72, 28.01], [-2.52, 3.54, 27.97], [-0.57, 5.38, 28.29], [-1.68, 5.19, 27.01], [0.73, 7.26, 26.58], [-1.19, 3.75, 25.89], [-0.52, 6.24, 25.87], [-5.63, 3.35, 44.42], [-1.05, 9.92, 44.42], [-2.55, 9.39, 43.42], [-0.43, 11.28, 43.42], [-4.22, 3.42, 42.37], [-1.84, 11.08, 42.37], [-3.88, 12.79, 42.16], [-3.99, 9.89, 42.16], [-7.93, 4.81, 41.08], [-3.22, 11.31, 41.08], [-2.48, 12.84, 40.07], [-4.79, 11.05, 40.07], [-2.17, 10.41, 39.71], [-4.56, 2.75, 39.71], [-1.49, 11.94, 38.71], [-1.38, 8.93, 38.7], [-0.72, 10.48, 37.69], [-3.01, 8.68, 37.69], [-5.08, 10.43, 37.33], [-2.79, 12.23, 37.32], [-4.42, 11.98, 36.31], [-6.67, 4.25, 36.31], [-3.65, 10.53, 35.3], [-3.58, 13.45, 35.3], [-5.65, 3.39, 34.93], [-1.0, 9.92, 34.93], [-2.63, 9.67, 33.92], [-0.16, 11.38, 33.92], [-1.86, 8.21, 32.9], [-1.79, 11.13, 32.91], [-3.86, 12.88, 32.54], [-3.93, 9.96, 32.54], [-7.92, 4.99, 31.53], [-3.09, 11.43, 31.52], [-2.43, 12.98, 30.52], [-4.76, 11.22, 30.55], [-2.12, 10.52, 30.16], [-4.53, 2.87, 30.14], [-1.45, 12.08, 29.19], [-1.26, 9.03, 29.13], [-0.91, 10.63, 28.06], [-2.82, 8.62, 28.0], [-4.99, 10.53, 27.93], [-2.83, 12.37, 27.85], [-4.26, 12.12, 26.76], [-6.75, 4.48, 26.84], [-3.66, 10.59, 25.82], [-3.6, 13.53, 25.79], [-3.27, 8.08, 44.42], [-3.41, 5.2, 44.42], [-4.91, 4.66, 43.42], [-2.8, 6.56, 43.42], [-1.86, 8.14, 42.37], [-4.2, 6.36, 42.37], [-6.25, 8.07, 42.16], [-6.36, 5.17, 42.16], [-5.57, 9.53, 41.08], [-5.59, 6.59, 41.08], [-4.84, 8.12, 40.07], [-7.16, 6.33, 40.07], [-4.54, 5.69, 39.71], [-2.2, 7.47, 39.71], [-3.86, 7.22, 38.71], [-3.74, 4.21, 38.7], [-3.08, 5.76, 37.69], [-5.38, 3.96, 37.69], [-7.45, 5.71, 37.33], [-5.15, 7.51, 37.32], [-6.78, 7.26, 36.31], [-4.31, 8.98, 36.31], [-6.01, 5.81, 35.3], [-5.94, 8.73, 35.3], [-3.29, 8.12, 34.93], [-3.36, 5.2, 34.93], [-4.99, 4.95, 33.92], [-2.52, 6.66, 33.92], [-4.22, 3.49, 32.9], [-4.15, 6.41, 32.91], [-6.22, 8.16, 32.54], [-6.29, 5.24, 32.54], [-5.56, 9.71, 31.53], [-5.45, 6.7, 31.52], [-4.73, 8.24, 30.55], [-7.08, 6.43, 30.49], [-4.43, 5.8, 30.16], [-2.1, 7.55, 30.11], [-3.74, 7.32, 29.16], [-3.74, 4.36, 29.14], [-3.2, 5.88, 27.96], [-5.31, 3.98, 28.07], [-7.37, 5.84, 27.76], [-5.18, 7.67, 27.96], [-6.38, 7.31, 26.66], [-4.24, 9.26, 26.93], [-5.73, 5.68, 25.88], [-5.46, 8.58, 25.7]], "largest_force_eV_per_A": 0.032}, "run_times": ["structure search with the learned potential PET-MAD and D3 (252 atoms): 576 s on 16 vCPUs (AMD EPYC).", "r²SCAN+rVV10 potentials and edges of a bulk crystal in our DFT code, 2 runs (2 to 6 atoms): 7 s each on 16 vCPUs (AMD EPYC, Intel Xeon).", "HSE06 band edges of a bulk crystal in our DFT code, 2 runs (2 to 6 atoms): 7 to 8 s each on 16 vCPUs (AMD EPYC).", "r²SCAN+rVV10 relaxation of a slab in our DFT code, 3 runs (60 to 252 atoms): 61 to 1,994 s each on 16 vCPUs (AMD EPYC, Intel Xeon).", "r²SCAN+rVV10 single point of a slab in our DFT code, 3 runs (60 to 252 atoms): 18 to 360 s each on 16 vCPUs (AMD EPYC)."]}